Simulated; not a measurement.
{"formula": "BaGdO3", "space_group": "Imma", "property": "phonon spectrum", "method": {"name": "harmonic phonons by finite displacements in r²SCAN", "program": "Our DFT code for the forces and phonopy 4.13 for the interpolation, with our own scripts for the force constants and sums", "known_error": "In our tests of r²SCAN, 11 of 136 crystals with a measured structure had an imaginary mode, and in 7 crystals whose lowest mode was at 20i to 73i cm⁻¹, VASP's lay within 9 cm⁻¹ of it."}, "notes": ["The force constants are from frozen waves at 5 distinct wavevectors, on a superlattice that is at least 12 Å across. The softest waves were calculated again with more k-points.", "The electrons are smeared by 0.15 eV, which weakens any anomaly that comes from the Fermi surface.", "The zone's boundary is listed only where a wave doubles the cell.", "The k-points can move a metal's low modes far: in our tests a denser mesh raised one by half in one metal, and made a large imaginary one real in another.", "A negative frequency is an imaginary one.", "Wavevectors q are in the reciprocal axes of the conventional cell. After ≡ comes the shortest equivalent one.", "The remaining notes are on the crystal's structure and ground state.", "Without a U, r²SCAN can turn an insulating oxide or halide with moments into a metal.", "r²SCAN can choose the wrong magnetic order in a metal."], "caution": "Some of these results are doubtful; see the notes after them.", "structure": {"cell": {"a": 6.159, "b": 8.713, "c": 6.236}, "sites": [["Ba", "4e", 0, 0.25, 0.4918], ["Gd", "4a", 0, 0, 0], ["O", "4e", 0, 0.25, 0.9237], ["O", "8g", 0.25, 0.0431, 0.25]], "relaxed_in": "r²SCAN", "starting_structure": "a guess, made by putting other elements into another crystal's structure, and relaxing or resizing it with learned potentials"}, "values": {"has_imaginary_modes": true, "most_imaginary_frequency_cm-1": -24, "most_imaginary_at": "q = (0, 0, 1) ≡ (0, 1, 0)", "highest_frequency_cm-1": 568, "optical_frequencies_at_gamma_cm-1": [56, 76, 86, 96, 104, 106, 106, 122, 160, 164, 165, 170, 192, 204, 213, 223, 229, 263, 275, 288, 306, 415, 429, 439, 450, 459, 568], "frequencies_at_zone_boundary_cm-1": {"q = (0, 0, 1) ≡ (0, 1, 0)": [-24, 61, 65, 88, 88, 93, 93, 100, 113, 117, 138, 146, 157, 176, 206, 212, 217, 219, 222, 230, 245, 265, 302, 348, 430, 430, 446, 454, 468, 539], "q = (0, 1/2, 1/2)": [49, 62, 67, 71, 80, 84, 93, 116, 129, 133, 134, 141, 146, 152, 182, 183, 207, 211, 235, 236, 252, 263, 309, 316, 405, 405, 407, 408, 463, 465], "q = (1/2, 1/2, 0)": [56, 56, 72, 72, 88, 88, 111, 111, 134, 134, 139, 139, 170, 170, 175, 175, 204, 204, 241, 241, 264, 264, 296, 296, 402, 402, 418, 418, 454, 454], "q = (1/2, 0, 1/2)": [63, 70, 72, 78, 81, 90, 93, 97, 114, 118, 148, 157, 160, 188, 197, 200, 215, 218, 229, 234, 237, 250, 314, 344, 418, 435, 445, 450, 491, 526]}, "dispersion_cm-1": {"(ζ, 0, 0)": {"ζ = 0": [0, 0, 0, 56, 76, 86, 96, 104, 106, 106, 122, 160, 164, 165, 170, 192, 204, 213, 223, 229, 263, 275, 288, 306, 415, 429, 439, 450, 459, 568], "ζ = 1/2*": [61, 63, 72, 75, 85, 92, 98, 109, 129, 134, 149, 160, 171, 174, 183, 188, 205, 211, 213, 255, 263, 277, 300, 303, 425, 432, 456, 458, 482, 508], "ζ = 1": [-24, 61, 65, 88, 88, 93, 93, 100, 113, 117, 138, 146, 157, 176, 206, 212, 217, 219, 222, 230, 245, 265, 302, 348, 430, 430, 446, 454, 468, 539]}, "(0, ζ, 0)": {"ζ = 0": [0, 0, 0, 56, 76, 86, 96, 104, 106, 106, 122, 160, 164, 165, 170, 192, 204, 213, 223, 229, 263, 275, 288, 306, 415, 429, 439, 450, 459, 568], "ζ = 5/12*": [-42, -32, 46, 66, 69, 88, 96, 100, 108, 109, 118, 145, 163, 165, 169, 192, 210, 212, 222, 251, 254, 259, 292, 315, 387, 389, 415, 419, 431, 521], "ζ = 1/2*": [-38, -24, 41, 67, 77, 86, 94, 104, 107, 112, 122, 140, 164, 165, 173, 196, 213, 213, 221, 248, 253, 261, 289, 322, 387, 387, 412, 421, 428, 514], "ζ = 1": [-24, 61, 65, 88, 88, 93, 93, 100, 113, 117, 138, 146, 157, 176, 206, 212, 217, 219, 222, 230, 245, 265, 302, 348, 430, 430, 446, 454, 468, 539]}, "(0, 0, ζ)": {"ζ = 0": [0, 0, 0, 56, 76, 86, 96, 104, 106, 106, 122, 160, 164, 165, 170, 192, 204, 213, 223, 229, 263, 275, 288, 306, 415, 429, 439, 450, 459, 568], "ζ = 1/2*": [49, 55, 64, 76, 79, 89, 103, 104, 128, 129, 141, 156, 157, 163, 177, 205, 205, 208, 217, 256, 256, 260, 306, 333, 425, 442, 444, 448, 491, 514], "ζ = 1": [-24, 61, 65, 88, 88, 93, 93, 100, 113, 117, 138, 146, 157, 176, 206, 212, 217, 219, 222, 230, 245, 265, 302, 348, 430, 430, 446, 454, 468, 539]}}, "density_of_states": {"bin_width_cm-1": 40, "percent_of_modes": [1, 14, 14, 14, 9, 14, 7, 4, 2, 1, 10, 5, 3, 1, 0], "percent_imaginary": 0.3}, "mean_frequency_cm-1": null, "zero_point_energy_meV_per_atom": null, "vibrational_entropy_J_per_K_mol_atoms": null, "isochoric_heat_capacity_J_per_K_mol_atoms": null}, "ground_state": {"method": "r²SCAN", "program": "our DFT code", "energy_above_hull_meV_per_atom": 121, "magnetic_order": "ferromagnetic"}, "notes_on_the_results": {"notes": ["There are imaginary modes at 1 of the 5 wavevectors that were calculated. The lowest calculated mode is 24i cm⁻¹ at the zone-boundary point q = (0, 0, 1) ≡ (0, 1, 0). It has 58% of its kinetic energy on Ba and 42% on O, and moves the atoms mostly along a. O moves furthest. So in r²SCAN the crystal would distort at 0 K, but that functional can invent such a mode in a magnetic metal. In our test it gave a stable ferromagnet (hcp Co) a mode of about 250i cm⁻¹ in two codes, where PBEsol has a real one at 266 cm⁻¹. The interpolation between the waves goes down to 41i cm⁻¹, which may be its own error.", "The sums over the modes don't count as values, since they need every mode to be real. With every imaginary mode, which is 0.3% of all, taken as a real one of the same size, the sums over the zone give a mean frequency of 218 cm⁻¹, a zero-point energy of 40.5 meV per atom, and at 298 K an entropy of 30.4 and a heat capacity of 22.2 J/(K·mol of atoms). The lowest gap in the spectrum runs from 348 to 387 cm⁻¹.", "It's calculated as a metal, without LO–TO splitting, so if the real crystal has a gap, the top of each band of modes may be too low.", "The forces are those of its calculated ferromagnetic order at 0 K.", "The dispersion's lines are in the reciprocal axes of the conventional cell, and run from Γ up to the wave that doubles the primitive cell. A point with * is interpolated, which is least sure for the lowest branches, and can make a real mode imaginary. A mode with * that lies below the lowest calculated one may be the interpolation's own error. Here the interpolation may well make the lowest modes too soft."]}, "run_times": {"this_property": ["Our DFT code, r²SCAN single point, 53 runs (spin-polarised): from 30 s (10 atoms, 8×8×8 k-mesh) to 8.2 min (20 atoms, 720 k-points) on 16 vCPUs, summing to 2.2 h.", "phonopy, phonon spectrum and thermal properties from given force constants (10 atoms): 2 s on 4 vCPUs (AMD EPYC).", "phonopy, phonon density of states from given force constants (10 atoms): 1 s on 4 vCPUs (AMD EPYC).", "phonopy, phonon dispersion from given force constants (10 atoms): 2 s on 4 vCPUs (AMD EPYC).", "Together these used 35 vCPU-hours."]}}